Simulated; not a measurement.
{"material": "P-62m Pd₂Si(11-21) on I-42d CuGaTe₂(110)", "family": "metals on semiconductors and insulators", "design": {"substrate": "CuGaTe2", "film": "Pd2Si", "fit": 1}, "method": "One abrupt interface between two stoichiometric slabs in vacuum, at 0 K, with the film strained to the substrate. Indices are on the axes of each space group's standard setting. Each crystal was relaxed beforehand in r²SCAN+rVV10 in VASP. The learned potential PET-MAD ranked its faces and endings, and with D3 chose the arrangement, and but for magnetic metals and some other magnets set the film's thinning and inner displacements and each slab's far face, which DFT holds as they are. r²SCAN+rVV10 in our DFT code (PAW, 480 eV, dipole correction) relaxed up to 6 Å on each side of the interface, and the same atoms of each slab alone, for up to three pairs of endings. The values are those of the pair with the highest work of separation less the cost of its two cuts, which is the potential's less what the bare slabs gain in DFT. Band edges are those of the unstrained bulk crystals in HSE06, plus any spin–orbit shift from r²SCAN in VASP, lined up by the atoms' potentials in each slab's middle, and followed to the interface along any field there.", "check_against_measurements": {"summary": "The barriers were compared with published measurements on 249 pairs, whatever face was measured and with a pair's two barriers related by its measured gap, and were 0.45 eV off for electrons and 0.53 for holes (root mean square), with the largest misses on wide gaps. Their differences between two substrates under one metal beat predicting none, though for electrons only narrowly without the gaps of over 5 eV, but those between two metals on one substrate didn't: they were 0.44 eV off against 0.38, though 70% of those measured at 0.2 eV or more had the right sign. The works were compared with those of 62 pairs, mostly from liquid drops on ceramics or glass and then raised by 28% (the median by which the solid metals' calculated surface energies exceed their liquids' measured surface tensions), and were 0.76 J/m² too high on average, most of all on nitrides, SiC and diamond, and their differences were worse than predicting none (1.04 against 0.54 J/m²). The dipole is unchecked. Where two metals' barriers were calculated to differ by 0.65 eV or more, the measured difference was typically a third of that, so a ranking of metals is the calculation's, and may not hold in real contacts. The 25 electron barriers that were calculated at 0.6 eV or less, with 1.5 eV or more for holes, were 0.5 eV too low on average. About a fifth of the library was added after this comparison: most of its magnets, ordered alloys and semimetals, every crystal of over 24 atoms, and those with Pr, Nd or a noble gas. Eleven electron barriers with those metals, seven of them Cr's, were then 0.77 eV off, or 0.43 without Cr on BN, which was 2.2 eV too low. Three more were stopped unfinished.", "properties": {"electron barrier": {"bar": "missed, with an error in a change of substrate of 0.63 eV, against a bar of 0.40 and 1.31 for predicting no change", "least_change_taken_as_resolved": "0.65 eV"}, "hole barrier": {"bar": "missed, with an error in a change of substrate of 0.80 eV, against a bar of 0.40 and 1.71 for predicting no change", "least_change_taken_as_resolved": "0.8 eV"}}, "failed": {"a barrier's change between two metals on one substrate": "an error of 0.44 eV, against a bar of 0.40 and 0.38 for predicting no change", "work of separation": "an error in a change of 1.04 J/m², against a bar of 0.45 and 0.54 for predicting no change"}}, "known_limit": "Against measurements of liquid metals on crystals with a gap, this method's works of separation did worse than predicting no change. They are those of ideal, clean faces, and can be many times the measured ones, above all on diamond, SiC and nitrides. Our DFT code often warns that a k-mesh, which is shifted off Γ, lacks the crystal's symmetry. For 107 bulk crystals with that warning, the HSE06 gaps were within 0.1 eV of VASP's. Its effect on the slabs is untested.", "warnings": ["Nothing tests how far the two crystals would react in time, or whether this interface could be grown. Other faces, endings or oxygen contents can give very different values."], "substrate": {"formula": "CuGaTe2", "space_group": "I-42d", "lattice_lengths_A": [6.003, 6.003, 11.971], "face": "(110)", "cells_in_the_ending": 1, "outer_planes_before_relaxing": "CuGaTe₂, CuGaTe₂ at 2.2 Å", "on_the_relaxed_bare_face": "each element's outermost atom lies at a depth of 0.0 Å for Te, 0.9 Å for Ga and 0.9 Å for Cu", "hse06_gap_eV": 1.2, "r2scan_rvv10_gap_without_spin_orbit_coupling_eV": 0.78, "spin_orbit_coupling_included": true, "bare_ionisation_energy_eV": 4.98, "bare_electron_affinity_eV": 3.78}, "film": {"formula": "Pd2Si", "space_group": "P-62m", "lattice_lengths_A": [6.466, 6.466, 3.492], "face": "(11-21)", "cells_in_the_ending": 1, "outer_planes_before_relaxing": "Pd₂Si₂, Pd₃ at 0.6 Å, PdSi at 1.2 Å, Pd₂Si₂ at 2.5 Å", "on_the_relaxed_bare_face": "each element's outermost atom lies at a depth of 0.0 Å for Si and 0.0 Å for Pd", "note": "The lattice lengths are the unstrained crystal's, and the bare levels the strained film's.", "bare_work_function_eV": 5.1}, "fit": "2 cells of Pd₂Si(11-21) on 2 of CuGaTe₂(110), with [2-1-1-3] along [1-11], in 101.6 Å² and 178 atoms; the film is strained by −0.1% and −4.5% in the plane and +2.7% along its normal", "values": {"electron_barrier_eV": 0.79, "hole_barrier_eV": 0.41, "work_of_separation_J_per_m2": 1.14, "shortest_distance_across_A": 2.37, "interface_dipole_eV": 0.53}, "standard_errors": {}, "definitions": {"electron_barrier_eV": "The substrate's conduction edge less the Fermi level.", "hole_barrier_eV": "The Fermi level less the substrate's valence edge.", "work_of_separation_J_per_m2": "The energy to part the interface into two relaxed slabs, with the film still strained.", "shortest_distance_across_A": "The shortest distance between an atom of the substrate and one of the film.", "interface_dipole_eV": "How far joining raises the film's levels against the substrate's, from where a common vacuum level puts them."}, "search": ["the learned potential PET-MAD, with D3's dispersion, relaxed 32 placings, and has a work of separation of 1.24 J/m² for this one", "CuGaTe₂ ends, before relaxing and in one cell of its face, in CuGaTe₂, CuGaTe₂ at 2.2 Å", "Pd₂Si ends, before relaxing and in one cell of its face, in Pd₂Si₂, Pd₃ at 0.6 Å, PdSi at 1.2 Å, Pd₂Si₂ at 2.5 Å"], "other_endings": [], "bonding": "shortest distance across 2.37 Å (Si–Cu, the film's atom first); contacts within 1.17 times their covalent radii and 0.7 Å of both atoms' shortest: Si–Cu 3.0 per nm² at 2.37–2.72 Å, Pd–Ga 4.9 per nm² at 2.45–3.00 Å, Pd–Cu 3.9 per nm² at 2.57–2.74 Å, Si–Te 2.0 per nm² at 2.64–2.78 Å, Pd–Te 3.9 per nm² at 2.66–2.93 Å", "structure": {"cell_A": [[7.338, 0.0, 0.0], [2.484, 13.85, 0.0], [0.0, 0.0, 48.0]], "symbols": "Te Cu Ga Te Te Cu Ga Te Te Cu Ga Te Te Cu Ga Te Te Cu Ga Te Te Cu Ga Te Te Cu Ga Te Te Cu Ga Te Te Cu Ga Te Te Cu Ga Te Te Cu Ga Te Te Cu Ga Te Te Cu Ga Te Te Cu Ga Te Te Cu Ga Te Te Cu Ga Te Te Cu Ga Te Te Cu Ga Te Te Cu Ga Te Te Cu Ga Te Te Cu Ga Te Te Cu Ga Te Si Pd Pd Pd Pd Pd Pd Si Si Si Pd Pd Pd Pd Pd Pd Si Si Si Pd Pd Pd Pd Pd Pd Si Si Si Pd Pd Pd Pd Pd Pd Si Si Si Pd Pd Pd Pd Pd Pd Si Si Si Pd Pd Pd Pd Pd Pd Si Si Si Pd Pd Pd Pd Pd Pd Si Si Si Pd Pd Pd Pd Pd Pd Si Si Si Pd Pd Pd Pd Pd Pd Si Si Si Pd Pd Pd Pd Pd Pd Si Si", "substrate_atoms": 88, "positions_from_the_learned_potential_A": [[7.25, 2.7, 7.13], [2.1, 3.82, 7.82], [6.86, 0.21, 7.79], [2.34, 6.11, 6.85], [3.66, 2.52, 9.3], [1.43, 6.84, 9.15], [6.1, 3.53, 9.33], [6.24, 6.15, 9.39], [2.49, 6.08, 11.38], [7.34, 0.01, 11.44], [2.46, 3.44, 11.44], [7.3, 2.58, 11.49], [6.1, 6.02, 13.52], [6.12, 3.46, 13.57], [3.67, -0.0, 13.57], [3.7, 2.64, 13.62], [7.37, 2.64, 15.64], [2.46, 3.46, 15.69], [0.0, 0.0, 15.69], [2.43, 6.02, 15.74], [3.65, 2.56, 17.76], [3.67, -0.0, 17.81], [6.12, 3.46, 17.81], [6.16, 6.1, 17.86], [2.49, 6.1, 19.89], [0.0, 0.0, 19.93], [2.46, 3.46, 19.93], [7.32, 2.56, 19.98], [6.1, 6.02, 22.01], [6.12, 3.46, 22.06], [3.67, -0.0, 22.06], [3.7, 2.64, 22.11], [7.38, 2.59, 24.1], [2.46, 3.43, 24.2], [2.5, 13.81, 24.24], [2.47, 5.99, 24.19], [3.59, 2.67, 26.37], [1.28, 6.98, 26.2], [6.09, 3.4, 26.23], [6.28, 6.02, 26.3], [2.61, 6.2, 28.22], [9.75, 13.74, 28.83], [2.63, 3.52, 28.79], [7.46, 2.45, 28.24], [4.82, 9.63, 7.13], [7.01, 10.75, 7.82], [4.43, 7.13, 7.79], [7.25, 13.03, 6.85], [8.57, 9.44, 9.3], [6.34, 13.76, 9.15], [3.67, 10.45, 9.33], [3.81, 13.07, 9.39], [7.4, 13.01, 11.38], [4.91, 6.94, 11.44], [7.37, 10.37, 11.44], [4.88, 9.5, 11.49], [3.68, 12.94, 13.52], [3.7, 10.39, 13.57], [8.58, 6.92, 13.57], [8.62, 9.56, 13.62], [4.95, 9.56, 15.64], [7.37, 10.39, 15.69], [4.91, 6.92, 15.69], [7.35, 12.94, 15.74], [8.56, 9.48, 17.76], [8.58, 6.92, 17.81], [3.7, 10.39, 17.81], [3.73, 13.02, 17.86], [7.4, 13.02, 19.89], [4.91, 6.92, 19.93], [7.37, 10.39, 19.93], [4.89, 9.48, 19.98], [3.68, 12.94, 22.01], [3.7, 10.39, 22.06], [8.58, 6.92, 22.06], [8.62, 9.56, 22.11], [4.94, 9.57, 24.13], [7.35, 10.4, 24.16], [4.93, 6.94, 24.19], [7.32, 12.95, 24.23], [8.55, 9.5, 26.22], [3.47, 0.15, 26.11], [3.68, 10.38, 26.3], [3.64, 13.01, 26.51], [7.28, 13.09, 28.11], [5.2, 6.47, 28.52], [7.42, 10.38, 28.46], [4.96, 9.31, 28.33], [5.23, 1.39, 41.06], [9.23, 13.52, 41.15], [3.63, 11.51, 40.59], [2.92, 1.86, 40.64], [6.38, 10.62, 40.66], [8.71, 9.04, 40.04], [6.67, 13.28, 40.02], [8.53, 11.53, 40.11], [1.58, 0.0, 40.15], [4.76, 10.34, 38.84], [5.08, 1.67, 38.62], [9.42, 13.54, 38.29], [2.44, 10.8, 38.15], [4.71, 12.62, 38.17], [7.06, 11.16, 37.87], [2.4, 1.44, 37.8], [6.8, 13.6, 37.49], [7.19, 2.05, 37.51], [3.18, 12.21, 36.35], [4.78, 10.43, 36.32], [5.33, 1.52, 35.84], [8.21, 12.66, 35.79], [0.66, 0.63, 35.77], [5.46, 12.95, 35.34], [2.13, 10.23, 35.34], [2.8, 1.59, 35.16], [6.87, 10.82, 35.2], [6.39, 0.26, 33.93], [3.11, 12.35, 33.83], [4.92, 10.33, 33.44], [4.11, 0.75, 33.28], [7.63, 9.45, 33.4], [1.38, 1.06, 33.09], [7.73, 12.14, 32.99], [2.45, 10.38, 32.7], [5.2, 12.75, 32.69], [4.87, 2.21, 31.42], [6.58, 0.47, 31.45], [3.16, 12.09, 30.9], [3.74, 9.53, 30.74], [5.89, 11.36, 30.92], [8.27, 9.87, 30.68], [3.96, 0.15, 30.51], [8.17, 12.26, 30.54], [1.57, 0.35, 30.56], [6.47, 8.32, 41.06], [7.99, 6.6, 41.15], [2.39, 4.59, 40.59], [4.16, 8.79, 40.64], [5.14, 3.7, 40.66], [7.46, 2.11, 40.04], [5.42, 6.36, 40.02], [7.28, 4.6, 40.11], [2.82, 6.93, 40.15], [3.51, 3.41, 38.84], [6.32, 8.59, 38.62], [8.18, 6.61, 38.29], [1.2, 3.88, 38.15], [3.46, 5.7, 38.17], [5.82, 4.23, 37.87], [3.64, 8.36, 37.8], [5.56, 6.67, 37.49], [8.43, 8.98, 37.51], [1.94, 5.28, 36.35], [3.54, 3.51, 36.32], [6.58, 8.45, 35.84], [6.97, 5.73, 35.79], [1.9, 7.56, 35.77], [4.2, 6.01, 35.4], [0.88, 3.3, 35.33], [4.01, 8.52, 35.2], [5.62, 3.9, 35.19], [7.66, 7.16, 33.93], [1.89, 5.42, 33.83], [3.7, 3.43, 33.43], [5.36, 7.63, 33.49], [6.35, 2.54, 33.38], [2.62, 7.93, 32.92], [6.5, 5.19, 32.86], [1.16, 3.49, 32.7], [4.02, 5.72, 32.77], [5.99, 9.11, 31.58], [7.52, 7.33, 31.43], [1.78, 5.2, 30.85], [2.5, 2.46, 30.99], [4.48, 4.39, 30.7], [7.02, 3.23, 30.74], [4.71, 7.06, 30.92], [6.59, 5.51, 30.24], [2.29, 7.67, 30.41]], "relaxed_positions_A": [[7.25, 2.7, 7.13], [2.1, 3.82, 7.82], [6.86, 0.21, 7.79], [2.34, 6.11, 6.85], [3.66, 2.52, 9.3], [1.43, 6.84, 9.15], [6.1, 3.53, 9.33], [6.24, 6.15, 9.39], [2.49, 6.08, 11.38], [7.34, 0.01, 11.44], [2.46, 3.44, 11.44], [7.3, 2.58, 11.49], [6.1, 6.02, 13.52], [6.12, 3.46, 13.57], [3.67, 0.0, 13.57], [3.7, 2.64, 13.62], [7.37, 2.64, 15.64], [2.46, 3.46, 15.69], [0.0, 0.0, 15.69], [2.43, 6.02, 15.74], [3.65, 2.56, 17.76], [3.67, 0.0, 17.81], [6.12, 3.46, 17.81], [6.16, 6.1, 17.86], [2.49, 6.1, 19.89], [0.0, 0.0, 19.93], [2.46, 3.46, 19.93], [7.32, 2.56, 19.98], [6.1, 6.02, 22.01], [6.12, 3.46, 22.06], [3.67, 0.0, 22.06], [3.7, 2.64, 22.11], [7.39, 2.6, 24.08], [2.46, 3.45, 24.19], [2.5, 13.82, 24.22], [2.46, 6.0, 24.2], [3.61, 2.7, 26.36], [1.24, 7.01, 26.18], [6.11, 3.39, 26.23], [6.25, 6.02, 26.31], [2.59, 6.24, 28.21], [9.71, 13.72, 28.86], [2.7, 3.51, 28.82], [7.51, 2.43, 28.23], [4.82, 9.63, 7.13], [7.01, 10.75, 7.82], [4.43, 7.13, 7.79], [7.25, 13.03, 6.85], [8.57, 9.44, 9.3], [6.34, 13.76, 9.15], [3.67, 10.45, 9.33], [3.81, 13.07, 9.39], [7.4, 13.01, 11.38], [4.91, 6.94, 11.44], [7.37, 10.37, 11.44], [4.88, 9.5, 11.49], [3.68, 12.94, 13.52], [3.7, 10.39, 13.57], [8.58, 6.92, 13.57], [8.62, 9.56, 13.62], [4.95, 9.56, 15.64], [7.37, 10.39, 15.69], [4.91, 6.92, 15.69], [7.35, 12.94, 15.74], [8.56, 9.48, 17.76], [8.58, 6.92, 17.81], [3.7, 10.39, 17.81], [3.73, 13.02, 17.86], [7.4, 13.02, 19.89], [4.91, 6.92, 19.93], [7.37, 10.39, 19.93], [4.89, 9.48, 19.98], [3.68, 12.94, 22.01], [3.7, 10.39, 22.06], [8.58, 6.92, 22.06], [8.62, 9.56, 22.11], [4.94, 9.57, 24.13], [7.35, 10.4, 24.16], [4.92, 6.93, 24.19], [7.32, 12.96, 24.22], [8.54, 9.53, 26.22], [3.47, 0.19, 26.06], [3.68, 10.39, 26.3], [3.66, 13.01, 26.46], [7.28, 13.14, 28.08], [5.12, 5.98, 28.57], [7.44, 10.45, 28.46], [4.98, 9.37, 28.33], [5.23, 1.41, 41.07], [9.23, 13.53, 41.16], [3.63, 11.52, 40.6], [2.92, 1.87, 40.64], [6.38, 10.63, 40.66], [8.7, 9.05, 40.05], [6.67, 13.29, 40.03], [8.53, 11.54, 40.12], [1.58, 0.01, 40.16], [4.76, 10.35, 38.85], [5.08, 1.68, 38.62], [9.42, 13.55, 38.29], [2.44, 10.82, 38.15], [4.7, 12.63, 38.18], [7.06, 11.17, 37.88], [2.4, 1.45, 37.81], [6.8, 13.61, 37.5], [7.19, 2.06, 37.52], [3.18, 12.22, 36.35], [4.78, 10.44, 36.32], [5.33, 1.53, 35.85], [8.21, 12.67, 35.79], [0.66, 0.64, 35.78], [5.46, 12.96, 35.34], [2.16, 10.24, 35.34], [2.79, 1.61, 35.16], [6.87, 10.83, 35.22], [6.38, 0.26, 33.95], [3.11, 12.35, 33.84], [4.95, 10.36, 33.44], [4.08, 0.76, 33.29], [7.66, 9.47, 33.42], [1.37, 1.06, 33.1], [7.7, 12.16, 33.0], [2.45, 10.39, 32.69], [5.18, 12.75, 32.65], [4.89, 2.19, 31.41], [6.56, 0.42, 31.46], [3.17, 12.07, 30.9], [3.79, 9.52, 30.78], [5.92, 11.34, 30.89], [8.3, 9.84, 30.67], [3.95, 0.14, 30.49], [8.19, 12.22, 30.54], [1.56, 0.35, 30.58], [6.47, 8.33, 41.07], [7.99, 6.61, 41.16], [2.39, 4.6, 40.6], [4.16, 8.8, 40.64], [5.14, 3.71, 40.66], [7.46, 2.13, 40.05], [5.42, 6.37, 40.03], [7.28, 4.61, 40.12], [2.82, 6.94, 40.16], [3.51, 3.42, 38.85], [6.32, 8.6, 38.62], [8.18, 6.62, 38.29], [1.2, 3.89, 38.15], [3.46, 5.71, 38.18], [5.82, 4.24, 37.88], [3.64, 8.37, 37.81], [5.56, 6.68, 37.5], [8.43, 8.99, 37.52], [1.94, 5.29, 36.35], [3.54, 3.52, 36.32], [6.58, 8.46, 35.85], [6.97, 5.74, 35.79], [1.9, 7.57, 35.78], [4.2, 6.02, 35.4], [0.89, 3.32, 35.31], [4.01, 8.52, 35.22], [5.62, 3.91, 35.19], [7.65, 7.17, 33.94], [1.89, 5.44, 33.82], [3.75, 3.48, 33.41], [5.36, 7.64, 33.48], [6.35, 2.54, 33.38], [2.64, 7.94, 32.93], [6.49, 5.2, 32.88], [1.19, 3.49, 32.72], [4.02, 5.76, 32.73], [6.04, 9.11, 31.59], [7.57, 7.31, 31.47], [1.82, 5.18, 30.83], [2.52, 2.44, 31.01], [4.49, 4.36, 30.68], [7.06, 3.17, 30.75], [4.78, 7.06, 30.88], [6.64, 5.47, 30.31], [2.32, 7.68, 30.42]], "largest_force_eV_per_A": 0.031}, "run_times": ["structure search with the learned potential PET-MAD and D3 (178 atoms): 245 s on 16 vCPUs (Intel Xeon).", "r²SCAN+rVV10 potentials and edges of a bulk crystal in our DFT code (8 atoms): 8 s on 16 vCPUs (AMD EPYC).", "HSE06 band edges of a bulk crystal in our DFT code (8 atoms): 24 s on 16 vCPUs (Intel Xeon).", "r²SCAN+rVV10 relaxation of a slab in our DFT code, 3 runs (88 to 178 atoms): 102 to 627 s each on 16 vCPUs (Intel Xeon).", "r²SCAN+rVV10 single point of a slab in our DFT code (178 atoms): 309 s on 60 vCPUs (Intel Xeon).", "r²SCAN+rVV10 single point of a slab in our DFT code, 2 runs (88 to 90 atoms): 230 to 324 s each on 16 vCPUs (Intel Xeon)."]}